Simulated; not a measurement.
{"formula": "Y2IrSn4", "space_group": "Amm2", "property": "orbital make-up of the electronic states", "method": {"name": "r²SCAN, with Löwdin's projections of the states", "program": "our DFT code", "known_error": "In our tests on 61 crystals, our DFT code and VASP agreed within 0.05 eV on a centre and 1 point on a share nine times in ten, but another choice of orbitals often changes a share by 10 to 60% of itself, and typically moves a centre by 0.1 eV, or by 0.3 for an early metal's d and 0.7 for a metal's p."}, "notes": ["Our DFT code projects the states on free atoms' orbitals, made orthogonal by Löwdin's method, and our own script averages over energy, so counts and shares are approximate.", "A shell's centre is the mean energy of the middle 80% of its filled states, over all its element's atoms, and its marks are the means around their 10% and 90% points. Its count includes its share of the bonds, so a formally empty shell has one too.", "Energies are from the Fermi level, and states are counted down to −12 eV, or −17 for Y 4d, Sn 5s and Sn 5p. A shell may have gaps between its marks, so its centre is a mean and needn't be a level. Weight in a distant band can pull a mark far out, and the centre too.", "Densities of states are of both spins, and are converged to about 5%, except beside narrow peaks and in dips. Those at the Fermi level are averaged over about 0.1 eV, so beside a steep edge they take in its tail.", "The rest of the states lies in shells that aren't named, such as most elements' outer s, or in no orbital, as between the atoms. Most metals' empty p shells aren't projected on, so their neighbours' counts and shares take in part of that weight.", "The d shell of Y is wide enough to take in part of the neighbours' states, so its weight in the filled states and at the Fermi level can be too high.", "These states are calculated without spin–orbit coupling, which would split Ir 5d and Sn 5p."], "values": {"filled_shells": {"Y 4d": {"electrons_per_atom": 2.1, "centre_eV": -2.32, "lower_mark_eV": -7.1, "upper_mark_eV": -0.4}, "Ir 5d": {"electrons_per_atom": 8.2, "centre_eV": -2.98, "lower_mark_eV": -5.0, "upper_mark_eV": -1.0}, "Sn 5s": {"electrons_per_atom": 1.4, "centre_eV": -7.79, "lower_mark_eV": -10.0, "upper_mark_eV": -3.3}, "Sn 5p": {"electrons_per_atom": 2.7, "centre_eV": -3.15, "lower_mark_eV": -7.1, "upper_mark_eV": -0.8}}, "states_at_the_fermi_level_per_eV_per_atom": 0.45, "mean_states_per_eV_per_atom_in_ranges_from_the_fermi_level": {"−1.5 to 0 eV": 0.56, "−0.3 to 0 eV": 0.45, "0 to 0.3 eV": 0.44, "0 to 1.5 eV": 0.38}, "shares_at_the_fermi_level_percent": {"Sn 5p": 38, "Y 4d": 34, "Ir 5d": 17, "Sn 5s": 7, "the rest": 4}, "states_at_the_fermi_level_per_eV_per_atom_of_its_element": {"Y 4d": 0.53, "Ir 5d": 0.53, "Sn 5s": 0.059, "Sn 5p": 0.3}}, "structure": {"cell": {"a": 4.47, "b": 4.467, "c": 17.446}, "sites": [["Y", "2a", 0, 0, 0], ["Y", "2b", 0.5, 0, 0.2153], ["Ir", "2a", 0, 0, 0.7916], ["Sn", "2a", 0, 0, 0.3696], ["Sn", "2a", 0, 0, 0.6459], ["Sn", "2b", 0.5, 0, 0.5381], ["Sn", "2b", 0.5, 0, 0.869]], "relaxed_in": "r²SCAN", "starting_structure": "a guess, made by putting other elements into a known structure and scaling its cell"}, "ground_state": {"method": "r²SCAN", "program": "our DFT code", "energy_above_hull_meV_per_atom": 103, "magnetic_order": "none"}, "notes_on_the_results": {"notes": ["Within 1.5 eV of the Fermi level the density of states, per eV and atom and averaged over about 0.1 eV, is highest (0.72) at −0.80 eV. Within 1.5 eV of the Fermi level it is lowest (0.30) at +0.85 eV."]}, "run_times": {"this_property": ["Our DFT code, r²SCAN single point with density of states (7 atoms, 8×8×8 k-mesh, 15×15×15 k-mesh for the density of states): 54 s on 16 vCPUs (AMD EPYC)."]}}